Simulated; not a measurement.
{"formula": "AgIrF5", "space_group": "C2/c", "property": "Bader charges", "method": {"name": "r²SCAN, with Bader's analysis of the density", "program": "our DFT code", "known_error": "In our tests on over 100 crystals, our DFT code's and VASP's mean charges of an element differed by 0.01 e in the median, and by about 0.3 e at most, in perchlorates, where our DFT code's match a calculation with all the electrons."}, "notes": ["A Bader charge is not an oxidation state: in a salt it's usually smaller, and in an alloy it also counts how the atoms share the space.", "Our own script averages the atoms' charges, and gives any maximum of the density on a bond between two like atoms of a non-metal or metalloid to those atoms.", "The values leave out spin–orbit coupling.", "The remaining notes are on the crystal's structure and ground state.", "The magnetic orders were compared without spin–orbit coupling, which is strong on Ir, and can change which is lowest.", "r²SCAN can choose the wrong magnetic order, or give one to a crystal that really has none."], "caution": "The crystal's structure or ground state is in some doubt; see the notes after the results.", "values": {"mean_charges_e": {"Ag": 0.89, "Ir": 2.15, "F": -0.61}, "mean_basin_volumes_Å3": {"Ag": 20.0, "Ir": 12.5, "F": 14.1}}, "structure": {"cell": {"a": 7.82, "b": 7.97, "c": 7.37, "beta": 115.85}, "sites": [["Ag", "4a", 0, 0, 0], ["Ir", "4b", 0, 0.5, 0], ["F", "4e", 0, 0.4004, 0.25], ["F", "8f", 0.0612, 0.2764, 0.9536], ["F", "8f", 0.2319, 0.0502, 0.358]], "relaxed_in": "r²SCAN", "starting_structure": "a guess, made by putting other elements into another crystal's structure, and relaxing or resizing it with learned potentials"}, "ground_state": {"method": "r²SCAN", "program": "our DFT code", "energy_above_hull_meV_per_atom": 14, "magnetic_order": "antiferromagnetic", "kind_of_order_is_decided_in_this_method": false}, "notes_on_the_results": {"notes": ["The remaining notes are on the crystal's structure and ground state.", "The crystal lies 14 meV per atom above another structure of this formula, one built by analogy with a form of AgGeF₅, in space group C2/c too but with its atoms arranged differently.", "The magnetic order is undecided, since the lowest states are too close to rank with confidence.", "The gap depends on the order: in r²SCAN and on the same k-points, another state, with a net moment of 1.0 μB per formula unit, has a gap that is 0.15 eV narrower.", "Without a U, the gap in r²SCAN of a compound with moments on an open d shell can be several times too narrow."]}, "run_times": {"this_property": ["Our DFT code, r²SCAN single point with Bader charges (28 atoms, 120 k-points, spin-polarised): 69 s on 16 vCPUs (AMD EPYC)."]}}